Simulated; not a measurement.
{"formula": "Ra2HfSe4", "space_group": "I4/mmm", "property": "Bader charges", "method": {"name": "r²SCAN+rVV10, with Bader's analysis of the density", "program": "our DFT code", "known_error": "In our tests on over 100 crystals, our DFT code's and VASP's mean charges of an element differed by 0.01 e in the median, and by about 0.3 e at most, in perchlorates, where our DFT code's match a calculation with all the electrons."}, "notes": ["Sites are numbered by element in the order of the structure's list, and are given only where an element's atoms differ by 0.05 e or more.", "A Bader charge is not an oxidation state: in a salt it's usually smaller, and in an alloy it also counts how the atoms share the space.", "Our own script averages the atoms' charges, and gives any maximum of the density on a bond between two like atoms of a non-metal or metalloid to those atoms.", "The values leave out spin–orbit coupling.", "The remaining notes are on the crystal's structure and ground state.", "Nearly all the compounds of Ra from which the hull is built are copies of like elements' compounds, so a missing competing phase is likelier than usual.", "With spin–orbit coupling a gap in r²SCAN+rVV10 is usually too narrow, so it needn't be nearer the real one than the gap without."], "caution": "The crystal's structure or ground state is in some doubt; see the notes after the results.", "structure": {"cell": {"a": 5.169, "c": 16.74}, "sites": [["Ra", "4e", 0, 0, 0.3579], ["Hf", "2a", 0, 0, 0], ["Se", "4c", 0, 0.5, 0], ["Se", "4e", 0, 0, 0.1612]], "relaxed_in": "r²SCAN+rVV10", "starting_structure": "a guess, made by putting other elements into another crystal's structure, with its cell estimated from like compounds, by learned potentials and a fit to DFT's volumes"}, "values": {"mean_charges_e": {"Ra": 1.52, "Hf": 2.11, "Se": -1.29}, "charges_of_unlike_sites_e": {"Se1": -1.24, "Se2": -1.34}, "mean_basin_volumes_Å3": {"Ra": 32.6, "Hf": 12.8, "Se": 36.4}}, "ground_state": {"method": "r²SCAN+rVV10", "program": "our DFT code", "energy_above_hull_meV_per_atom": 0, "magnetic_order": "none"}, "notes_on_the_results": {"notes": ["The remaining notes are on the crystal's structure and ground state.", "At its size, the gap in r²SCAN+rVV10 is typically 20 to 40% too narrow, by our tests, and can be under half the real one."]}, "run_times": {"this_property": ["Our DFT code, r²SCAN+rVV10 single point with Bader charges (7 atoms, 200 k-points): 36 s on 4 vCPUs (Intel Xeon)."]}}